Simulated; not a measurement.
{"property": "ideal shear strength", "host": "AlAs", "host_structure": "zinc-blende", "load": "shear on (0 0 1) along [1 0 0]", "series": ["Ideal strengths of zinc-blende AlAs", "The ideal strength of zinc-blende crystals in shear on (0 0 1) along [1 0 0]"], "definition": "The crystal's (0 0 1) planes, whose normal is z, are sheared evenly towards [1 0 0], which is x, with its atoms and the other five stresses relaxed. The ideal strength is the first peak of the true stress against the engineering strain, along a path that keeps the cell's periodicity and the symmetry that the load leaves. It is an upper bound for a crystal with no defects, and real ones usually fail far below it.", "method": "r²SCAN, PBEsol and RPBE each relaxed the crystal and followed its own path, in VASP 6.6.1 (a patched build), in a cell of 2 atoms with 5,832 k-points and Gaussian smearing of 0.1 eV. All values are from plane waves to 600 eV and the PAW datasets Al and As_d. Stresses were corrected for the basis's Pulay stress. An optimiser of ours relaxed whatever the load's symmetry leaves free, until what was left should change the stress by about 1% or 0.02 GPa, though a point, even the peak, can be some 6% high where the crystal is about to give way. The highest point was then nudged, within that symmetry, and relaxed again more tightly. A fall of under 2% or 0.03 GPa isn't counted as a peak. The peak is the highest calculated point, so its strain can be off by half a step, and its stress can be about 2% low. HSE06 is a single point at r²SCAN's peak, on 125 k-points. Its stress is the slope of its energy along that path, with r²SCAN's change to the finer mesh added, so it only estimates its own peak. The runs had no spin, and at the highest stress a start from parallel moments found no lower state. r²SCAN's path was tested near its highest stress, and further back if it was unstable there. The test took the phonons by finite displacements (Phonopy), at the 16 wavevectors of a supercell of 32 atoms with 64 k-points, and long waves in every direction from the elastic constants under that stress. It misses instabilities at other wavevectors, and any that has healed by that strain. Wavevectors are in the conventional cell's reciprocal vectors. Gaps are those on the k-mesh. There is no spin–orbit coupling, zero-point motion or temperature.", "known_errors": "On the cases calculated so far, the main method missed its check against published measurements, most of them taken from abstracts or at second hand: a crystal's lowest limit in shear differed from the stress at an indenter's first pop-in by 38% (1.9 GPa) at the median of 22 crystals, and was the higher in 12, and the order was right in 83% of the pairs whose measurements differ by over 30%. In a sample of cases, a finer k-mesh with less smearing moved most peaks by under 1%, but several metals' by up to 7%. Where a curve pauses, the mesh can also decide whether that pause counts as the first peak, and so change the value severalfold. Single points in a second code, our DFT code, on the same structures gave most peak stresses within 2%, and all over 1 GPa within 6%. Where PBEsol's peak was estimated in the same way as HSE06's, as a test, it missed that functional's own by 1% at the median, but by over 10% in a few cases.", "peak_stress_GPa": {"r2SCAN": 14.7, "PBEsol": 10.9, "RPBE": 12.0, "HSE06": 14.8}, "agreement": "The methods span 3.9 GPa, or 30% of their mean size.", "strain_at_the_peak_percent": {"r2SCAN": 31.5, "PBEsol": 28.0, "RPBE": 31.5}, "how_the_path_ends": {"r2SCAN, PBEsol and RPBE": "The stress passes through a smooth peak."}, "earlier_instability": "In r²SCAN no tested phonon or long wave is clearly unstable at a strain of 31.5%, where the stress is 100% of its highest.", "peak_stress_over_modulus_under_this_load_r2SCAN": 0.252, "unstrained_crystal": {"space_group": "F-43m (216)", "conventional_cell_to_which_the_indices_refer": {"r2SCAN": {"a_ang": 5.675}, "PBEsol": {"a_ang": 5.675}, "RPBE": {"a_ang": 5.769}}, "modulus_under_this_load_from_the_elastic_constants_r2SCAN_GPa": 58, "the_same_from_a_parabola_through_the_path's_first_three_points_r2SCAN_GPa": 60, "structure_r2SCAN": {"cell_ang": [[0.0, 2.838, 2.838], [2.838, 0.0, 2.838], [2.838, 2.838, 0.0]], "atoms_ang": ["Al 0.000 0.000 0.000", "As 1.419 1.419 1.419"]}}, "path_r2SCAN": {"columns": ["strain_percent", "stress_GPa", "energy_meV_per_atom", "volume_change_percent", "strain_along_z_percent", "the_Al–As_bond_that_stretches_most_ang", "gap_eV"], "rows": ["0.0 | 0.0 | 0.0 | 0.0 | 0.0 | 2.457 | 1.81", "1.4 | 0.83 | 0.8 | 0.0 | 0.0 | 2.463 | 1.74", "3.5 | 2.05 | 5.1 | 0.0 | 0.1 | 2.47 | 1.58", "7.0 | 4.09 | 20.4 | 0.0 | 0.4 | 2.485 | 1.24", "10.5 | 6.1 | 45.7 | 0.0 | 1.0 | 2.501 | 0.85", "14.0 | 8.06 | 81.0 | 0.0 | 1.8 | 2.518 | 0.46", "17.5 | 9.93 | 126.1 | 0.0 | 2.7 | 2.537 | 0.06", "21.0 | 11.7 | 180.4 | 0.0 | 3.8 | 2.559 | 0.0", "24.5 | 13.0 | 242.7 | -0.3 | 4.7 | 2.575 | 0.0", "28.0 | 14.0 | 310.7 | -0.8 | 5.3 | 2.587 | 0.0", "31.5 | 14.7 | 384.3 | -1.5 | 5.9 | 2.598 | 0.0", "35.0 | 14.6 | 458.4 | -2.4 | 6.2 | 2.605 | 0.0", "38.5 | 2.55 | 557.0 | -12.8 | 11.1 | 2.517 | 0.0"]}, "tests_of_stability_r2SCAN": {"columns": ["strain_percent", "lowest_phonon", "stiffness_of_the_softest_long_wave_GPa"], "rows": ["31.5 | 2.05 THz at q = (0.5, 0.5, 0) | 3.6"]}, "path_PBEsol_strain_percent_and_stress_GPa": "0.0 0.0; 1.4 0.73; 3.5 1.81; 7.0 3.61; 10.5 5.36; 14.0 7.09; 17.5 8.61; 21.0 9.82; 24.5 10.5; 28.0 10.9; 31.5 10.6", "path_RPBE_strain_percent_and_stress_GPa": "0.0 0.0; 1.4 0.71; 3.5 1.77; 7.0 3.53; 10.5 5.25; 14.0 6.93; 17.5 8.53; 21.0 9.96; 24.5 11.1; 28.0 11.9; 31.5 12.0; 33.2 11.8; 35.0 11.3", "at_the_highest_stress_r2SCAN": {"space_group": "C2 (5)", "stresses_xx_yy_zz_yz_xz_xy_GPa_tension_positive": [-0.01, 0.01, -0.01, 0.0, 14.7, 0.0], "bonds_in_the_cell_with_their_lengths_unstrained_and_here_ang": ["2 Al–As: 2.46 to 2.60", "2 Al–As: 2.46 to 2.41"], "structure": {"cell_ang": [[0.894, 2.771, 3.006], [3.595, 0.0, 3.006], [2.701, 2.771, 0.0]], "atoms_ang": ["Al 0.000 0.131 0.000", "As 1.797 1.254 1.503"]}}, "gaps_there_on_HSE06's_mesh_eV": {"HSE06": 0.0, "r2SCAN": 0.0}, "run_times": ["r²SCAN relaxation of the crystal, in VASP (2 atoms): 198 s on 16 vCPUs (AMD EPYC).", "r²SCAN relaxations along the path, in VASP, 5 runs (2 atoms): 794 to 2,155 s each on 16 vCPUs (AMD EPYC, Intel Xeon).", "r²SCAN single point at the peak, and a trial of moments, in VASP (2 atoms): 694 s on 16 vCPUs (Intel Xeon).", "HSE06 single point at the peak, in VASP (2 atoms): 233 s on 32 vCPUs (Intel Xeon).", "r²SCAN single point at the peak, in VASP (2 atoms): 18 s on 16 vCPUs (Intel Xeon).", "r²SCAN phonons and stiffness of the unstrained crystal, in VASP (32 atoms): 2,181 s on 32 vCPUs (AMD EPYC).", "r²SCAN phonons and stiffness of the strained crystal, in VASP (32 atoms): 11,036 s on 32 vCPUs (AMD EPYC).", "PBEsol relaxation of the crystal, in VASP (2 atoms): 16 s on 16 vCPUs (AMD EPYC).", "PBEsol relaxations along the path, in VASP (2 atoms): 1,123 s on 16 vCPUs (Intel Xeon).", "RPBE relaxation of the crystal, in VASP (2 atoms): 34 s on 16 vCPUs (AMD EPYC).", "RPBE relaxations along the path, in VASP (2 atoms): 1,354 s on 16 vCPUs (AMD EPYC)."]}